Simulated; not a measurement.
{"reaction": "Hf(CH3)2Cp2 + cyclo[OSiH2OSiH2] → Hf(OSiH2OSiH2(cyclo[CHCHCHCHCH]))(CH3)2Cp", "site": "cyclo[OSiH2OSiH2] stands for a siloxane ring of two Si. The surface is silica.", "what": "Exchange, which opens the ring. It breaks Hf–C and Si–O, and makes Hf–O and Si–C.", "abbreviations": {"Cp": "cyclopentadienyl, C5H5"}, "about": "In area-selective deposition, unwanted growth often starts at a few sites or flaws of the surface that should stay bare. This is one first reaction at such a site, of a precursor, a fragment of one, an inhibitor, a co-reactant or a by-product. The second reactant is a small molecule that stands for one site of a surface, and its other groups only cap the bonds that would go on into the solid. It's free in the gas, so it lacks the solid's stiffness, crowding and neighbouring sites, and a cap that bends round and binds can set a value or a trend. Each molecule is taken as a monomer, though some dimerise, as many of Al's do. The entropies and rates are those of two free molecules, so they don't give a chance of sticking to a surface. The reaction was listed by rule, so the same pair may react faster in another way, and its molecules may never have been made. A complex may be held by a cap, and needn't be the lowest. Formulas show which atoms were joined at the start, and no multiple bonds.", "method": {"program": "PySCF 2.15.1, in Gaussian basis sets with density fitting. Elements beyond Kr have scalar-relativistic core potentials, and lighter ones no relativity.", "search": "The learned potential OrbMol-v2 searched each molecule's shapes, conformers and spins. It sought the path from random guesses with the bonds half made, and by drawing the free molecules together, and followed each saddle down on both sides. Isomers of one complex are taken to interconvert freely.", "structures": "The lowest few forms of each molecule and the lowest path's saddles were relaxed in ωB97X-D3(BJ), in def2-TZVP with def2-SVP on C and H. So were that path's intermediates, and the reactants' complex and the deepest one where the potential binds them by over 34 kJ/mol, in one whole spin. That functional also gave the harmonic vibrations (by finite differences), the dipoles, the Mayer bond orders and the Hirshfeld charges, whose free atoms are spherical, spin-restricted Hartree–Fock ones.", "energies": "Single points on those structures in def2-TZVPD, with no counterpoise correction. ωB97M-V is the main method, and each molecule has the spin that is lowest in it. Open shells are unrestricted, and so is a singlet saddle, pair's complex or molecule with a partly filled d shell, where ωB97X-D3(BJ) finds that lower. Those states were tested for stability only in that functional, from which the others start. The d⁰ molecules of Cr, Ru and Os were tested too, unless a doubt says otherwise, but are taken as open shells only where all four functionals prefer that by 8 kJ/mol or more, since exact exchange favours it. Other singlet molecules are restricted and untested. r²SCAN has no exact exchange, and usually puts barriers too low. Spin–orbit coupling is left out, but for the levels of free O, OH and halogen atoms, which are from separate first-order PBE0 runs in our DFT code.", "thermal_terms": "Ideal gases at 1 bar, of rigid rotors with unscaled harmonic vibrations, each in one conformer. The entropy of modes under about 100 cm⁻¹ is damped by Grimme's formula. All the methods share these terms.", "rates": "Transition-state theory from the free reactants over each saddle, with Eckart's tunnelling. That is in series with their meeting, as hard spheres 5 Å across, and with the products' parting, by detailed balance with such a meeting (or for a single product, with its falling apart at kT/h). They're forward rates, in the limit of high pressure, with any complex in a steady state. An error of 10 kJ/mol changes one eightfold at 300 °C. The shared entropies' error can be tenfold too, and isn't in the spread."}, "known_errors": ["Against measurements on small molecules, ωB97M-V missed three of our five marks. Its reaction enthalpies are off by 7 kJ/mol on average (8%) in 27 cases with no transition metal, which passed, and by 20 (24%) in 14 with one, which missed. Its 16 rates of abstraction are off threefold on average, which passed. Its 12 other rates are off twentyfold, and their changes between like cases by 106%, which missed. The worst are its only two of transition metals: Ti(NMe2)4 with NH3 is ten million times too slow, for no known reason, and Fe(CO)4 with H2, which changes spin, 20,000 times too fast. Its 20 activation energies are off by 7 kJ/mol (42%), which missed. In that order CCSD(T), which lacks that Ti case, is off by 6%, 16%, elevenfold, eightfold and 21%. Four more cases have no calculated rate. Nearly all the rates are of silanes and germanes, and none is of Mo, W, Ru, Rh or Ir, nor of an exchange between centres, a silylation, an addition to an oxo or a transfer of O.", "In 47 random cases with a rate, most of them small, a separate search from other random starts gave one over ten times higher in 1 (2%), by 300,000 times, and over ten times lower in 2.", "DFT refines only the potential's lowest saddle for a stage, unless that fails. ", "No site's model was checked against a measurement on a surface. So a small difference between two sites may be chance."], "molecules": {"Hf(CH3)2Cp2": {"spin": "singlet", "reacting_bonds": ["Hf–C 2.50 Å, order 0.35; summed over that group's 5 donor atoms, 1.67"], "charges_e": ["Hf +0.53"], "dipole_D": 1.9, "symmetry_number": 2}, "cyclo[OSiH2OSiH2]": {"spin": "singlet", "reacting_bonds": ["Si–O 1.68 Å, order 1.06"], "charges_e": ["Si +0.50"], "dipole_D": 0.0, "symmetry_number": 4}, "Hf(OSiH2OSiH2(cyclo[CHCHCHCHCH]))(CH3)2Cp": {"spin": "singlet", "reacting_bonds": ["Hf–O 1.96 Å, order 0.94", "Si–C 1.89 Å, order 0.91"], "charges_e": ["Hf +0.69", "Si +0.41"], "dipole_D": 1.31, "symmetry_number": 1}}, "the_parted_bond_in_the_product": "Hf–C 4.14 Å, order 0.02", "reaction_enthalpy_at_298_K_kJ_mol": {"ωB97M-V": -61.4, "PW6B95-D3(BJ)": -51.4, "PBE0-D3(BJ)": -69.3, "r²SCAN-D4": -70.6, "range": "19.2 kJ/mol, 30% of their mean size", "signs": "agree"}, "of_which_zero_point_kJ_mol": -4.8, "reaction_entropy_at_298_K_J_mol_K": -125.3, "ωB97M-V_reaction_free_energy_at_1_bar_kJ_mol": {"100 °C": -12.7, "200 °C": 2.5, "300 °C": 17.8, "400 °C": 33.2}, "paths": [{"whole_spin": "singlet", "tries": 176, "path": "The lowest found. A lower one may exist.", "stages": [{"saddle_between": "the reactants' complex and the product, by descents on the potential, whose saddle is like this one", "imaginary_mode_cm-1": "132i", "enthalpy_over_the_free_reactants_at_298_K_kJ_mol": {"ωB97M-V": 66.7, "PW6B95-D3(BJ)": 67.5, "PBE0-D3(BJ)": 60.1, "r²SCAN-D4": 58.9, "range": "8.6 kJ/mol, 14% of their mean size", "signs": "agree"}, "of_which_zero_point_kJ_mol": 1.7, "entropy_at_298_K_J_mol_K": -180.5, "parting": ["Hf–C 2.58 Å, order 0.37; summed over that group's 5 donor atoms, 0.67", "Si–O 1.89 Å, order 0.58"], "forming": ["Hf–O 2.13 Å, order 0.52", "Si–C 2.08 Å, order 0.66"], "charge_on_the_first_reactants_atoms_e": 0.19, "structure_Å": "Hf 0.00 0.00 0.00; C 2.16 0.42 -0.51; H 2.94 0.13 0.22; H 2.40 -0.08 -1.46; H 2.29 1.51 -0.69; C -0.48 1.13 -1.89; H -0.13 0.55 -2.76; H 0.14 2.04 -1.85; H -1.51 1.48 -2.10; C -1.43 0.37 2.02; H -2.14 -0.41 2.28; C -1.68 1.46 1.14; H -2.61 1.65 0.61; C -0.48 2.22 1.04; H -0.35 3.11 0.42; C 0.50 1.61 1.85; H 1.53 1.95 1.98; C -0.08 0.47 2.45; H 0.42 -0.22 3.14; C -0.56 -3.68 0.53; H -1.03 -4.59 0.92; C 0.02 -2.74 1.46; H -0.36 -2.53 2.46; C 1.13 -2.16 0.86; H 1.83 -1.47 1.34; C 1.33 -2.78 -0.44; H 2.13 -2.53 -1.15; C 0.35 -3.72 -0.62; H 0.21 -4.36 -1.49; O -1.46 -1.38 -0.69; Si -2.35 -3.00 -0.28; H -3.01 -2.72 1.02; H -2.56 -4.41 -0.74; O -3.43 -2.37 -1.48; Si -2.68 -0.96 -1.78; H -3.43 0.23 -1.33; H -2.21 -0.82 -3.17"}]}], "rates": {"°C": [100, 200, 300, 400], "log10_rate_constant_cm3_per_molecule_and_s": {"ωB97M-V": [-25.2, -23.1, -21.7, -20.7], "PW6B95-D3(BJ)": [-25.3, -23.2, -21.8, -20.7], "PBE0-D3(BJ)": [-24.3, -22.4, -21.1, -20.2], "r²SCAN-D4": [-24.1, -22.2, -21.0, -20.1], "range": [1.2, 1.0, 0.8, 0.6]}, "ωB97M-V_log10_chance_per_collision": [-15.6, -13.6, -12.2, -11.2], "ωB97M-V_limited_at_300_°C_by": "a saddle", "ωB97M-V_tunnelling_factor_at_the_highest_saddle": [1.0, 1.0, 1.0, 1.0]}, "run_times": ["search over shapes, conformers and spins, with the learned potential OrbMol-v2, 2 runs (29 to 37 atoms): 193 to 431 s each on 16 vCPUs (AMD EPYC).", "ωB97X-D3(BJ) relaxations and vibrations, and single points in four functionals, in PySCF, 2 runs (8 to 29 atoms): 87 to 4,411 s each on 8 vCPUs (AMD EPYC).", "search over shapes, conformers and spins, with the learned potential OrbMol-v2 (8 atoms): 16 s on 4 vCPUs (AMD EPYC).", "ωB97X-D3(BJ) relaxations and vibrations, and single points in four functionals, in PySCF (37 atoms): 6,722 s on 32 vCPUs (AMD EPYC).", "search for a reaction's path, with the learned potential OrbMol-v2, 2 runs (37 atoms): 2,164 to 2,714 s each on 16 vCPUs (AMD EPYC, Intel Xeon).", "ωB97X-D3(BJ) saddle search and vibrations, and single points in four functionals, in PySCF (37 atoms): 5,226 s on 32 vCPUs (AMD EPYC)."]}